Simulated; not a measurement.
{"material": "Cmcm ScGe₂(010) on Pnma BaCu₂S₂(001)", "family": "metals on semiconductors and insulators", "design": {"substrate": "BaCu2S2", "film": "ScGe2", "fit": 1}, "method": "One abrupt interface between two stoichiometric slabs in vacuum, at 0 K, with the film strained to the substrate. Indices are on the axes of each space group's standard setting. Each crystal was relaxed beforehand in r²SCAN+rVV10 in VASP. The learned potential PET-MAD ranked its faces and endings, and with D3 chose the arrangement, and but for magnetic metals and some other magnets set the film's thinning and inner displacements and each slab's far face, which DFT holds as they are. r²SCAN+rVV10 in our DFT code (PAW, 480 eV, dipole correction) relaxed up to 6 Å on each side of the interface, and the same atoms of each slab alone, for up to three pairs of endings. The values are those of the pair with the highest work of separation less the cost of its two cuts, which is the potential's less what the bare slabs gain in DFT. Band edges are those of the unstrained bulk crystals in HSE06, plus any spin–orbit shift from r²SCAN in VASP, lined up by the atoms' potentials in each slab's middle, and followed to the interface along any field there.", "check_against_measurements": {"summary": "The barriers were compared with published measurements on 249 pairs, whatever face was measured and with a pair's two barriers related by its measured gap, and were 0.45 eV off for electrons and 0.53 for holes (root mean square), with the largest misses on wide gaps. Their differences between two substrates under one metal beat predicting none, though for electrons only narrowly without the gaps of over 5 eV, but those between two metals on one substrate didn't: they were 0.44 eV off against 0.38, though 70% of those measured at 0.2 eV or more had the right sign. The works were compared with those of 62 pairs, mostly from liquid drops on ceramics or glass and then raised by 28% (the median by which the solid metals' calculated surface energies exceed their liquids' measured surface tensions), and were 0.76 J/m² too high on average, most of all on nitrides, SiC and diamond, and their differences were worse than predicting none (1.04 against 0.54 J/m²). The dipole is unchecked. Where two metals' barriers were calculated to differ by 0.65 eV or more, the measured difference was typically a third of that, so a ranking of metals is the calculation's, and may not hold in real contacts. The 25 electron barriers that were calculated at 0.6 eV or less, with 1.5 eV or more for holes, were 0.5 eV too low on average. About a fifth of the library was added after this comparison: most of its magnets, ordered alloys and semimetals, every crystal of over 24 atoms, and those with Pr, Nd or a noble gas. Eleven electron barriers with those metals, seven of them Cr's, were then 0.77 eV off, or 0.43 without Cr on BN, which was 2.2 eV too low. Three more were stopped unfinished.", "properties": {"electron barrier": {"bar": "missed, with an error in a change of substrate of 0.63 eV, against a bar of 0.40 and 1.31 for predicting no change", "least_change_taken_as_resolved": "0.65 eV"}, "hole barrier": {"bar": "missed, with an error in a change of substrate of 0.80 eV, against a bar of 0.40 and 1.71 for predicting no change", "least_change_taken_as_resolved": "0.8 eV"}}, "failed": {"a barrier's change between two metals on one substrate": "an error of 0.44 eV, against a bar of 0.40 and 0.38 for predicting no change", "work of separation": "an error in a change of 1.04 J/m², against a bar of 0.45 and 0.54 for predicting no change"}}, "known_limit": "Against measurements of liquid metals on crystals with a gap, this method's works of separation did worse than predicting no change. They are those of ideal, clean faces, and can be many times the measured ones, above all on diamond, SiC and nitrides.", "warnings": ["Nothing tests how far the two crystals would react in time, or whether this interface could be grown. Other faces, endings or oxygen contents can give very different values."], "caution": "Some of these results are doubtful; see the notes after them.", "substrate": {"formula": "BaCu2S2", "space_group": "Pnma", "lattice_lengths_A": [9.189, 4.003, 10.32], "face": "(001)", "cells_in_the_ending": 1, "outer_planes_before_relaxing": "Cu, CuS at 0.7 Å, CuS at 1.6 Å, Cu at 2.3 Å", "on_the_relaxed_bare_face": "each element's outermost atom lies at a depth of 0.0 Å for Cu, 0.0 Å for S and 2.7 Å for Ba", "hse06_gap_eV": 2.03, "r2scan_rvv10_gap_without_spin_orbit_coupling_eV": 1.29, "spin_orbit_coupling_included": true, "bare_ionisation_energy_eV": 5.56, "bare_electron_affinity_eV": 3.53}, "film": {"formula": "ScGe2", "space_group": "Cmcm", "lattice_lengths_A": [3.868, 14.955, 3.777], "face": "(010)", "cells_in_the_ending": 1, "outer_planes_before_relaxing": "Sc, Ge at 0.7 Å, Ge at 2.4 Å", "on_the_relaxed_bare_face": "each element's outermost atom lies at a depth of 0.0 Å for Sc and 0.2 Å for Ge", "note": "The lattice lengths are the unstrained crystal's, and the bare levels the strained film's.", "bare_work_function_eV": 2.95}, "fit": "5 cells of ScGe₂(010) on 2 of BaCu₂S₂(001), with [100] along [010], in 73.6 Å² and 160 atoms; the film is strained by +3.5% and −2.7% in the plane and −0.4% along its normal", "values": {"electron_barrier_eV": 0.79, "hole_barrier_eV": 1.24, "work_of_separation_J_per_m2": 1.89, "shortest_distance_across_A": 2.36, "interface_dipole_eV": -1.37}, "standard_errors": {}, "definitions": {"electron_barrier_eV": "The substrate's conduction edge less the Fermi level.", "hole_barrier_eV": "The Fermi level less the substrate's valence edge.", "work_of_separation_J_per_m2": "The energy to part the interface into two relaxed slabs, with the film still strained.", "shortest_distance_across_A": "The shortest distance between an atom of the substrate and one of the film.", "interface_dipole_eV": "How far joining raises the film's levels against the substrate's, from where a common vacuum level puts them."}, "search": ["the learned potential PET-MAD, with D3's dispersion, relaxed 48 placings of 6 pairs of endings, and has a work of separation of 2.06 J/m² for this one", "BaCu₂S₂ ends, before relaxing and in one cell of its face, in Cu, CuS at 0.7 Å, CuS at 1.6 Å, Cu at 2.3 Å", "ScGe₂ ends, before relaxing and in one cell of its face, in Sc, Ge at 0.7 Å, Ge at 2.4 Å"], "other_endings": ["in the same DFT with ScGe₂ ending in Ge₂, Sc at 2.2 Å, Ge at 2.9 Å, which ranks 0.20 J/m² behind: electron barrier 1.39 eV, hole barrier 0.64 eV, dipole +0.17 eV and work of separation 1.70 J/m², with a bare work function of 5.08 eV for ScGe₂ and Ge–S nearest across (its joined cell's furthest atom, of Cu, moved 1.66 Å; less sure, for charge in r²SCAN's own bands, states deep in a bare slab's gap, a rearranged joined cell and the start of a reaction or of mixing)", "in the same DFT with BaCu₂S₂ ending in BaS, Cu at 0.7 Å, CuS at 1.4 Å, CuS at 2.3 Å, which ranks 0.64 J/m² behind: electron barrier 1.01 eV, hole barrier 1.02 eV, dipole +0.58 eV and work of separation 1.22 J/m², with a bare ionisation energy of 3.39 eV for BaCu₂S₂ and Ge–Cu nearest across (its joined cell's furthest atom, of Cu, moved 2.02 Å; less sure, for a rearranged joined cell and a rearranged bare slab)"], "bonding": "shortest distance across 2.36 Å (Ge–Cu, the film's atom first); contacts within 1.17 times their covalent radii and 0.7 Å of both atoms' shortest: Ge–Cu 9.5 per nm² at 2.36–2.59 Å, Sc–S 6.8 per nm² at 2.48–2.91 Å, Sc–Cu 12.2 per nm² at 2.71–2.97 Å", "structure": {"cell_A": [[4.003, 0.0, 0.0], [0.0, 18.377, 0.0], [0.0, 0.0, 53.76]], "symbols": "S Ba Ba S Cu Cu S S Cu Cu S Ba Ba S Cu Cu S S Cu Cu S Ba Ba S Cu Cu S S Cu Cu S Ba Ba S Cu Cu S S Cu Cu S Ba Ba S Cu Cu S S Cu Cu S Ba Ba S Cu Cu S S Cu Cu S Ba Ba S Cu Cu S S Cu Cu S Ba Ba S Cu Cu S S Cu Cu S Ba Ba S Cu Cu S S Cu Cu S Ba Ba S Cu Cu S S Cu Cu Ge Ge Sc Ge Ge Sc Ge Ge Sc Ge Ge Sc Ge Ge Sc Ge Ge Sc Ge Ge Sc Ge Ge Sc Ge Ge Sc Ge Ge Sc Ge Ge Sc Ge Ge Sc Ge Ge Sc Ge Ge Sc Ge Ge Sc Ge Ge Sc Ge Ge Sc Ge Ge Sc Ge Ge Sc Ge Ge Sc", "substrate_atoms": 100, "positions_from_the_learned_potential_A": [[3.0, 9.13, 7.36], [1.0, 2.21, 7.48], [1.0, 7.1, 8.71], [3.01, 4.5, 8.85], [3.0, 0.51, 9.57], [1.0, 3.9, 10.18], [1.0, 1.52, 10.31], [3.0, 7.75, 11.04], [3.0, 5.36, 11.07], [1.0, 8.62, 11.84], [1.0, 4.8, 12.38], [3.0, 2.25, 12.5], [3.0, 6.8, 13.98], [1.0, 0.18, 14.07], [1.0, 4.08, 14.64], [3.0, 0.75, 15.35], [3.0, 3.15, 15.38], [1.0, 6.04, 16.22], [1.0, 8.44, 16.26], [3.0, 5.11, 16.97], [3.0, 9.01, 17.53], [1.0, 2.39, 17.63], [1.0, 6.98, 19.14], [3.0, 4.42, 19.23], [3.0, 0.51, 19.8], [1.0, 3.84, 20.51], [1.0, 1.44, 20.54], [3.0, 7.74, 21.38], [3.0, 5.35, 21.42], [1.0, 8.68, 22.13], [1.0, 4.77, 22.69], [3.0, 2.21, 22.79], [3.0, 6.8, 24.3], [1.0, 0.18, 24.39], [1.0, 4.08, 24.96], [3.0, 0.75, 25.67], [3.0, 3.15, 25.7], [1.0, 6.04, 26.54], [1.0, 8.44, 26.58], [3.01, 5.12, 27.28], [3.05, 9.05, 27.89], [1.01, 2.45, 28.04], [1.03, 7.0, 29.48], [2.96, 4.41, 29.53], [3.16, 0.55, 30.16], [1.85, 3.44, 31.57], [1.19, 1.25, 31.01], [2.92, 7.27, 31.88], [3.8, 4.97, 31.58], [0.04, 9.25, 32.27], [3.0, 18.32, 7.36], [1.0, 11.4, 7.48], [1.0, 16.29, 8.71], [3.01, 13.69, 8.85], [3.0, 9.7, 9.57], [1.0, 13.09, 10.18], [1.0, 10.71, 10.31], [3.0, 16.94, 11.04], [3.0, 14.55, 11.07], [1.0, 17.81, 11.84], [1.0, 13.99, 12.38], [3.0, 11.44, 12.5], [3.0, 15.99, 13.98], [1.0, 9.37, 14.07], [1.0, 13.27, 14.64], [3.0, 9.94, 15.35], [3.0, 12.34, 15.38], [1.0, 15.23, 16.22], [1.0, 17.62, 16.26], [3.0, 14.3, 16.97], [3.0, 18.2, 17.53], [1.0, 11.58, 17.63], [1.0, 16.17, 19.14], [3.0, 13.6, 19.23], [3.0, 9.7, 19.8], [1.0, 13.03, 20.51], [1.0, 10.63, 20.54], [3.0, 16.93, 21.38], [3.0, 14.54, 21.42], [1.0, 17.86, 22.13], [1.0, 13.96, 22.69], [3.0, 11.4, 22.79], [3.0, 15.99, 24.3], [1.0, 9.37, 24.39], [1.0, 13.27, 24.96], [3.0, 9.94, 25.67], [3.0, 12.34, 25.7], [1.0, 15.23, 26.54], [1.0, 17.62, 26.58], [2.99, 14.26, 27.22], [3.01, 18.25, 27.89], [1.01, 11.61, 27.91], [0.74, 16.04, 29.35], [2.9, 13.52, 29.46], [3.15, 9.96, 30.0], [0.32, 12.71, 31.12], [1.2, 10.59, 30.92], [2.58, 16.59, 31.57], [2.37, 14.18, 31.68], [0.51, 17.7, 32.22], [0.21, 12.24, 46.4], [2.21, 14.07, 46.38], [0.21, 14.07, 44.1], [2.21, 12.24, 43.57], [2.21, 14.07, 41.82], [0.2, 12.23, 41.17], [2.2, 12.23, 38.98], [0.22, 14.07, 38.93], [2.24, 14.02, 36.83], [0.22, 12.6, 35.39], [0.29, 13.96, 33.21], [2.15, 11.92, 33.32], [0.21, 15.92, 46.4], [2.21, 17.75, 46.38], [0.21, 17.75, 44.1], [2.21, 15.91, 43.57], [2.21, 17.75, 41.82], [0.2, 15.91, 41.17], [2.2, 15.91, 38.98], [0.22, 17.74, 38.93], [2.23, 17.79, 36.74], [0.25, 15.76, 36.07], [0.24, 17.75, 34.57], [2.29, 15.83, 33.93], [0.21, 1.22, 46.4], [2.21, 3.04, 46.38], [0.21, 3.05, 44.1], [2.21, 1.21, 43.57], [2.21, 3.05, 41.82], [0.2, 1.21, 41.17], [2.2, 1.2, 38.98], [0.22, 3.04, 38.93], [2.19, 3.03, 36.84], [0.19, 1.52, 35.69], [0.08, 3.29, 33.35], [2.13, 1.26, 33.57], [0.21, 4.89, 46.4], [2.21, 6.72, 46.38], [0.21, 6.72, 44.1], [2.21, 4.89, 43.57], [2.21, 6.72, 41.82], [0.2, 4.88, 41.17], [2.2, 4.88, 38.98], [0.22, 6.71, 38.93], [2.21, 6.62, 36.82], [0.17, 4.53, 35.69], [0.2, 6.79, 34.79], [2.14, 5.2, 33.72], [0.21, 8.57, 46.4], [2.21, 10.39, 46.38], [0.21, 10.4, 44.1], [2.21, 8.56, 43.57], [2.21, 10.4, 41.82], [0.2, 8.56, 41.17], [2.2, 8.56, 38.98], [0.22, 10.39, 38.93], [2.19, 10.55, 36.69], [0.19, 8.63, 36.47], [0.14, 10.26, 34.48], [2.19, 8.44, 34.06]], "relaxed_positions_A": [[3.0, 9.13, 7.36], [1.0, 2.21, 7.48], [1.0, 7.1, 8.71], [3.01, 4.5, 8.85], [3.0, 0.51, 9.57], [1.0, 3.9, 10.18], [1.0, 1.52, 10.31], [3.0, 7.75, 11.04], [3.0, 5.36, 11.07], [1.0, 8.62, 11.84], [1.0, 4.8, 12.38], [3.0, 2.25, 12.5], [3.0, 6.8, 13.98], [1.0, 0.18, 14.07], [1.0, 4.08, 14.64], [3.0, 0.75, 15.35], [3.0, 3.15, 15.38], [1.0, 6.04, 16.22], [1.0, 8.44, 16.26], [3.0, 5.11, 16.97], [3.0, 9.01, 17.53], [1.0, 2.39, 17.63], [1.0, 6.98, 19.14], [3.0, 4.42, 19.23], [3.0, 0.51, 19.8], [1.0, 3.84, 20.51], [1.0, 1.44, 20.54], [3.0, 7.74, 21.38], [3.0, 5.35, 21.42], [1.0, 8.68, 22.13], [1.0, 4.77, 22.69], [3.0, 2.21, 22.79], [3.0, 6.8, 24.3], [1.0, 0.18, 24.39], [1.0, 4.08, 24.96], [3.0, 0.75, 25.67], [3.0, 3.15, 25.7], [1.0, 6.04, 26.54], [1.0, 8.44, 26.58], [3.01, 5.1, 27.27], [3.04, 9.02, 27.87], [1.01, 2.44, 28.08], [0.99, 6.96, 29.5], [2.96, 4.41, 29.53], [3.19, 0.5, 30.19], [1.84, 3.41, 31.6], [1.22, 1.23, 31.03], [2.88, 7.34, 31.84], [3.81, 4.87, 31.6], [0.03, 9.29, 32.23], [3.0, 18.32, 7.36], [1.0, 11.4, 7.48], [1.0, 16.29, 8.71], [3.01, 13.69, 8.85], [3.0, 9.7, 9.57], [1.0, 13.09, 10.18], [1.0, 10.71, 10.31], [3.0, 16.94, 11.04], [3.0, 14.55, 11.07], [1.0, 17.81, 11.84], [1.0, 13.99, 12.38], [3.0, 11.44, 12.5], [3.0, 15.99, 13.98], [1.0, 9.37, 14.07], [1.0, 13.27, 14.64], [3.0, 9.94, 15.35], [3.0, 12.34, 15.38], [1.0, 15.23, 16.22], [1.0, 17.62, 16.26], [3.0, 14.3, 16.97], [3.0, 18.2, 17.53], [1.0, 11.58, 17.63], [1.0, 16.17, 19.14], [3.0, 13.6, 19.23], [3.0, 9.7, 19.8], [1.0, 13.03, 20.51], [1.0, 10.63, 20.54], [3.0, 16.93, 21.38], [3.0, 14.54, 21.42], [1.0, 17.86, 22.13], [1.0, 13.96, 22.69], [3.0, 11.4, 22.79], [3.0, 15.99, 24.3], [1.0, 9.37, 24.39], [1.0, 13.27, 24.96], [3.0, 9.94, 25.67], [3.0, 12.34, 25.7], [1.0, 15.23, 26.54], [1.0, 17.62, 26.58], [2.98, 14.24, 27.22], [3.01, 18.22, 27.88], [1.0, 11.61, 27.93], [0.74, 16.01, 29.37], [2.9, 13.52, 29.47], [3.16, 9.91, 29.99], [0.35, 12.74, 31.14], [1.23, 10.63, 30.9], [2.58, 16.6, 31.57], [2.38, 14.2, 31.72], [0.47, 17.75, 32.22], [0.21, 12.26, 46.38], [2.21, 14.09, 46.36], [0.21, 14.09, 44.08], [2.21, 12.26, 43.55], [2.21, 14.09, 41.8], [0.2, 12.25, 41.15], [2.2, 12.25, 38.96], [0.22, 14.08, 38.92], [2.23, 14.01, 36.77], [0.22, 12.56, 35.41], [0.3, 13.98, 33.25], [2.15, 11.89, 33.31], [0.21, 15.94, 46.38], [2.21, 17.76, 46.36], [0.21, 17.77, 44.08], [2.21, 15.93, 43.55], [2.21, 17.77, 41.8], [0.2, 15.93, 41.15], [2.2, 15.92, 38.96], [0.22, 17.76, 38.92], [2.23, 17.79, 36.71], [0.24, 15.8, 36.17], [0.23, 17.8, 34.57], [2.29, 15.91, 33.93], [0.21, 1.24, 46.38], [2.21, 3.06, 46.36], [0.21, 3.07, 44.08], [2.21, 1.23, 43.55], [2.21, 3.07, 41.8], [0.2, 1.23, 41.15], [2.2, 1.22, 38.96], [0.22, 3.06, 38.92], [2.2, 3.07, 36.78], [0.21, 1.37, 36.03], [0.12, 3.27, 33.46], [2.14, 1.26, 33.63], [0.21, 4.91, 46.38], [2.21, 6.74, 46.36], [0.21, 6.74, 44.08], [2.21, 4.9, 43.55], [2.21, 6.74, 41.8], [0.2, 4.9, 41.15], [2.2, 4.9, 38.96], [0.22, 6.73, 38.92], [2.21, 6.65, 36.79], [0.19, 4.6, 35.75], [0.21, 6.79, 34.71], [2.16, 5.22, 33.72], [0.21, 8.59, 46.38], [2.21, 10.41, 46.36], [0.21, 10.42, 44.08], [2.21, 8.58, 43.55], [2.21, 10.42, 41.8], [0.2, 8.58, 41.15], [2.2, 8.57, 38.96], [0.22, 10.41, 38.92], [2.19, 10.52, 36.68], [0.19, 8.62, 36.42], [0.15, 10.27, 34.43], [2.19, 8.45, 34.06]], "largest_force_eV_per_A": 0.068}, "notes_on_the_results": {"warnings": ["Alone, the slab of BaCu₂S₂ has states deep in its gap, as a face that isn't fully reconstructed does. Its bare levels, the dipole and the work may therefore be far from a real surface's, and so may the line-up where the crystals hardly bond.", "The joined cell has rearranged, moving an atom of Cu in BaCu₂S₂ by 1.2 Å, and another search could end elsewhere.", "The crystals have begun to react or mix, and the values include that. These atoms have lost at least half of their shortest bonds to their own crystal, and are bonded to the other: 1 S of BaCu₂S₂ (from Cu to Sc)."]}, "run_times": ["structure search with the learned potential PET-MAD and D3 (160 atoms): 293 s on 16 vCPUs (AMD EPYC).", "r²SCAN+rVV10 potentials and edges of a bulk crystal in our DFT code (20 atoms): 8 s on 16 vCPUs (AMD EPYC).", "HSE06 band edges of a bulk crystal in our DFT code (20 atoms): 9 s on 60 vCPUs (AMD EPYC).", "r²SCAN+rVV10 relaxation of a slab in our DFT code, 7 runs (60 to 160 atoms): 92 to 1,655 s each on 16 vCPUs (Intel Xeon).", "r²SCAN+rVV10 single point of a slab in our DFT code, 3 runs (160 atoms): 255 to 558 s each on 60 vCPUs (AMD EPYC, Intel Xeon).", "r²SCAN+rVV10 single point of a slab in our DFT code, 4 runs (60 to 100 atoms): 27 to 296 s each on 16 vCPUs (Intel Xeon)."]}